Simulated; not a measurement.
{"formula": "P2Se2O9", "space_group": "Cc", "property": "orbital make-up of the electronic states", "method": {"name": "r²SCAN, with Löwdin's projections of the states", "program": "our DFT code", "known_error": "In our tests on 61 crystals, our DFT code and VASP agreed within 0.05 eV on a centre and 1 point on a share nine times in ten, but another choice of orbitals often changes a share by 10 to 60% of itself, and typically moves a centre by 0.1 eV, or by 0.3 for an early metal's d and 0.7 for a metal's p."}, "notes": ["Our DFT code projects the states on free atoms' orbitals, made orthogonal by Löwdin's method, and our own script averages over energy, so counts and shares are approximate.", "A shell's centre is the mean energy of the middle 80% of its filled states, over all its element's atoms, and its marks are the means around their 10% and 90% points. Its count includes its share of the bonds, so a formally empty shell has one too.", "What a shell has below the lowest energy that is counted, as in the 2s bands of N, O and F, is left out, so its count can be short.", "Energies are from the valence-band top, and states are counted down to −12 eV. A shell may have gaps between its marks, so its centre is a mean and needn't be a level. Weight in a distant band can pull a mark far out, and the centre too.", "The shares of the highest filled and the lowest empty state are means over any states that are degenerate with them. Those within 0.3 eV can differ, since a flatter band nearby can outweigh that state.", "The rest of the states lies in shells that aren't named, such as most elements' outer s, or in no orbital, as between the atoms.", "These states are calculated without spin–orbit coupling, which would split Se 4p.", "The remaining notes are on the crystal's structure and ground state.", "The gap in r²SCAN is typically 20 to 30% too narrow, by our tests."], "values": {"filled_shells": {"P 3p": {"electrons_per_atom": 1.0, "centre_eV": -5.39, "lower_mark_eV": -8.0, "upper_mark_eV": -2.4}, "Se 4p": {"electrons_per_atom": 2.0, "centre_eV": -6.38, "lower_mark_eV": -9.0, "upper_mark_eV": -1.8}, "O 2p": {"electrons_per_atom": 4.8, "centre_eV": -3.23, "lower_mark_eV": -7.3, "upper_mark_eV": -0.9}}, "shares_within_0.3_eV_of_the_valence_band_top_percent": {"O 2p": 85, "Se 4p": 5, "P 3p": 1, "the rest": 10}, "shares_within_0.3_eV_of_the_conduction_band_bottom_percent": {"Se 4p": 57, "O 2p": 21, "P 3p": 2, "the rest": 20}, "shares_of_the_highest_filled_state_percent": {"O 2p": 84, "Se 4p": 6, "the rest": 9}, "shares_of_the_lowest_empty_state_percent": {"Se 4p": 58, "O 2p": 19, "P 3p": 2, "the rest": 21}}, "structure": {"cell": {"a": 5.175, "b": 13.237, "c": 9.312, "beta": 103.19}, "sites": [["P", "4a", 0, 0.0973, 0], ["P", "4a", 0.066, 0.1876, 0.5842], ["Se", "4a", 0.0278, 0.4627, 0.0449], ["Se", "4a", 0.2495, 0.1985, 0.2936], ["O", "4a", 0.01, 0.204, 0.9454], ["O", "4a", 0.0151, 0.1863, 0.4085], ["O", "4a", 0.0384, 0.2922, 0.6418], ["O", "4a", 0.0669, 0.0952, 0.1736], ["O", "4a", 0.1979, 0.027, 0.947], ["O", "4a", 0.2181, 0.4466, 0.4419], ["O", "4a", 0.3513, 0.1473, 0.6399], ["O", "4a", 0.3644, 0.3861, 0.1244], ["O", "4a", 0.4888, 0.1071, 0.3776]], "relaxed_in": "r²SCAN", "starting_structure": "a guess, made by putting other elements into another crystal's structure, and relaxing or resizing it with learned potentials"}, "ground_state": {"method": "r²SCAN", "program": "our DFT code", "energy_above_hull_meV_per_atom": 36, "magnetic_order": "none"}, "run_times": {"this_property": ["Our DFT code, r²SCAN single point with density of states (26 atoms, 108 k-points, 864-point k-mesh for the density of states): 1.9 min on 16 vCPUs (AMD EPYC)."]}}